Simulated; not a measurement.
{"material": "Im-3m V(110) on I-43d Bi₄Ge₃O₁₂(110)", "family": "metals on semiconductors and insulators", "design": {"substrate": "Bi4Ge3O12", "film": "V", "fit": 1}, "method": "One abrupt interface between two stoichiometric slabs in vacuum, at 0 K, with the film strained to the substrate. Indices are on the axes of each space group's standard setting. Each crystal was relaxed beforehand in r²SCAN+rVV10 in VASP. The learned potential PET-MAD ranked its faces and endings, and with D3 chose the arrangement, and but for magnetic metals and some other magnets set the film's thinning and inner displacements and each slab's far face, which DFT holds as they are. r²SCAN+rVV10 in our DFT code (PAW, 480 eV, dipole correction) relaxed up to 6 Å on each side of the interface, and the same atoms of each slab alone, for up to three pairs of endings. The values are those of the pair with the highest work of separation less the cost of its two cuts, which is the potential's less what the bare slabs gain in DFT. Band edges are those of the unstrained bulk crystals in HSE06, plus any spin–orbit shift, lined up by the atoms' potentials in each slab's middle, and followed to the interface along any field there. The spin–orbit shifts of Bi₄Ge₃O₁₂ are HSE06's own, on that build. They're how far the whole zone's edges move, against the mean potential, when the coupling is turned on.", "check_against_measurements": {"summary": "The barriers were compared with published measurements on 249 pairs, whatever face was measured and with a pair's two barriers related by its measured gap, and were 0.45 eV off for electrons and 0.53 for holes (root mean square), with the largest misses on wide gaps. Their differences between two substrates under one metal beat predicting none, though for electrons only narrowly without the gaps of over 5 eV, but those between two metals on one substrate didn't: they were 0.44 eV off against 0.38, though 70% of those measured at 0.2 eV or more had the right sign. The works were compared with those of 62 pairs, mostly from liquid drops on ceramics or glass and then raised by 28% (the median by which the solid metals' calculated surface energies exceed their liquids' measured surface tensions), and were 0.76 J/m² too high on average, most of all on nitrides, SiC and diamond, and their differences were worse than predicting none (1.04 against 0.54 J/m²). The dipole is unchecked. Where two metals' barriers were calculated to differ by 0.65 eV or more, the measured difference was typically a third of that, so a ranking of metals is the calculation's, and may not hold in real contacts. The 25 electron barriers that were calculated at 0.6 eV or less, with 1.5 eV or more for holes, were 0.5 eV too low on average. About a fifth of the library was added after this comparison: most of its magnets, ordered alloys and semimetals, every crystal of over 24 atoms, and those with Pr, Nd or a noble gas. Eleven electron barriers with those metals, seven of them Cr's, were then 0.77 eV off, or 0.43 without Cr on BN, which was 2.2 eV too low. Three more were stopped unfinished.", "properties": {"electron barrier": {"bar": "missed, with an error in a change of substrate of 0.63 eV, against a bar of 0.40 and 1.31 for predicting no change", "least_change_taken_as_resolved": "0.65 eV"}, "hole barrier": {"bar": "missed, with an error in a change of substrate of 0.80 eV, against a bar of 0.40 and 1.71 for predicting no change", "least_change_taken_as_resolved": "0.8 eV"}}, "failed": {"a barrier's change between two metals on one substrate": "an error of 0.44 eV, against a bar of 0.40 and 0.38 for predicting no change", "work of separation": "an error in a change of 1.04 J/m², against a bar of 0.45 and 0.54 for predicting no change"}}, "known_limit": "Against measurements of liquid metals on crystals with a gap, this method's works of separation did worse than predicting no change. They are those of ideal, clean faces, and can be many times the measured ones, above all on diamond, SiC and nitrides.", "warnings": ["V is taken to have no magnetic order, and so has no spin here, whether or not r²SCAN would give it a moment.", "Only those faces of Bi₄Ge₃O₁₂ that have small cells were tried, so it may have one of lower energy.", "Nothing tests how far the two crystals would react in time, or whether this interface could be grown. Other faces, endings or oxygen contents can give very different values."], "caution": "Some of these results are doubtful; see the notes after them.", "substrate": {"formula": "Bi4Ge3O12", "space_group": "I-43d", "lattice_lengths_A": [10.468, 10.468, 10.468], "face": "(110)", "cells_in_the_ending": 1, "outer_planes_before_relaxing": "O, Bi at 0.6 Å, O at 1.0 Å, GeO₂ at 1.7 Å (the cut goes through a plane of GeO₂, and leaves it partly filled, with O)", "on_the_relaxed_bare_face": "each element's outermost atom lies at a depth of 0.0 Å for O, 0.5 Å for Bi and 1.1 Å for Ge", "hse06_gap_eV": 4.44, "r2scan_rvv10_gap_without_spin_orbit_coupling_eV": 4.15, "spin_orbit_coupling_included": true, "bare_ionisation_energy_eV": 7.38, "bare_electron_affinity_eV": 2.94}, "film": {"formula": "V", "space_group": "Im-3m", "lattice_lengths_A": [2.979, 2.979, 2.979], "face": "(110)", "cells_in_the_ending": 1, "outer_planes_before_relaxing": "V, V at 2.1 Å", "note": "The lattice lengths are the unstrained crystal's, and the bare levels the strained film's.", "bare_work_function_eV": 4.9}, "fit": "12 cells of V(110) on 1 of Bi₄Ge₃O₁₂(110), with [2-21] along [1-1-1], in 77.5 Å² and 167 atoms; the film is strained by +1.4% and +1.4% in the plane and −2.1% along its normal", "values": {"electron_barrier_eV": 1.49, "hole_barrier_eV": 2.95, "work_of_separation_J_per_m2": 3.94, "shortest_distance_across_A": 1.85, "interface_dipole_eV": 0.48}, "standard_errors": {}, "definitions": {"electron_barrier_eV": "The substrate's conduction edge less the Fermi level.", "hole_barrier_eV": "The Fermi level less the substrate's valence edge.", "work_of_separation_J_per_m2": "The energy to part the interface into two relaxed slabs, with the film still strained.", "shortest_distance_across_A": "The shortest distance between an atom of the substrate and one of the film.", "interface_dipole_eV": "How far joining raises the film's levels against the substrate's, from where a common vacuum level puts them."}, "search": ["the learned potential PET-MAD, with D3's dispersion, relaxed 32 placings of 2 pairs of endings, and has a work of separation of 4.05 J/m² for this one", "Bi₄Ge₃O₁₂ ends, before relaxing and in one cell of its face, in O, Bi at 0.6 Å, O at 1.0 Å, GeO₂ at 1.7 Å (the cut goes through a plane of GeO₂, and leaves it partly filled, with O)"], "other_endings": ["in the same DFT with Bi₄Ge₃O₁₂ ending in Bi, O₂ at 0.5 Å, GeO₂ at 1.1 Å, BiO at 1.3 Å (the cut goes through a plane of Bi₂, and leaves it partly filled, with Bi), which ranks 0.37 J/m² behind: electron barrier 1.09 eV, hole barrier 3.35 eV, dipole +0.97 eV and work of separation 3.65 J/m², with a bare ionisation energy of 7.28 eV for Bi₄Ge₃O₁₂ and V–O nearest across (its joined cell's furthest atom, of O, moved 3.38 Å; less sure, for a rearranged joined cell, a rearranged bare slab and the start of a reaction or of mixing)"], "bonding": "shortest distance across 1.85 Å (V–O, the film's atom first); contacts within 1.17 times their covalent radii and 0.7 Å of both atoms' shortest: V–O 23.2 per nm² at 1.85–2.15 Å, V–Bi 2.6 per nm² at 2.62–2.69 Å", "structure": {"cell_A": [[9.066, 0.0, 0.0], [-3.022, 8.547, 0.0], [0.0, 0.0, 43.2]], "symbols": "O Bi O Ge O O Bi O O Ge O O Bi O O Ge O O Bi Bi O O Ge O O Bi O O Ge O O Bi O O Ge O O Bi Bi O O Ge O O Bi O O Ge O O Bi O O Ge O O Bi Bi O O Ge O O Bi O O Ge O O Bi O O Ge O O Bi Bi O O Ge O O Bi O O Ge O O Bi O O Ge O Bi O V V V V V V V V V V V V V V V V V V V V V V V V V V V V V V V V V V V V V V V V V V V V V V V V V V V V V V V V V V V V V V V V V V V V V V V V", "substrate_atoms": 95, "positions_from_the_learned_potential_A": [[-0.52, 5.05, 6.61], [6.12, 1.48, 7.15], [4.32, 2.73, 7.13], [-0.66, 3.75, 7.72], [-0.04, 2.12, 7.5], [6.8, 3.19, 8.29], [0.48, 6.66, 8.04], [4.68, 0.61, 8.55], [4.33, 8.47, 8.43], [3.79, 2.17, 8.67], [0.11, 4.72, 9.05], [2.12, 2.22, 9.09], [0.38, 0.94, 9.21], [5.02, 5.79, 9.15], [2.29, 6.31, 9.22], [3.89, 7.07, 9.42], [-0.6, 7.51, 9.71], [4.42, 2.9, 10.15], [6.0, 4.37, 10.38], [1.68, 4.27, 10.53], [0.12, 2.57, 10.79], [3.91, 7.71, 11.07], [-0.72, 6.91, 11.37], [6.67, 6.49, 11.6], [0.23, 5.47, 11.69], [5.07, 0.73, 11.66], [6.62, 2.24, 11.86], [4.58, 4.81, 12.06], [-0.76, 2.14, 12.28], [-0.09, 8.08, 12.52], [-0.09, 0.56, 12.68], [5.04, 7.13, 12.89], [2.07, 4.04, 12.92], [3.97, 2.0, 13.09], [3.78, 3.74, 13.2], [2.93, 8.45, 13.49], [-0.56, 3.11, 13.73], [0.51, 4.98, 14.13], [2.02, 0.7, 14.13], [-2.07, 7.38, 14.53], [4.44, 4.18, 14.77], [2.27, 8.01, 15.05], [2.46, 6.27, 15.17], [0.56, 8.31, 15.34], [6.55, 2.85, 15.37], [-1.61, 4.83, 15.58], [1.42, 3.81, 15.74], [-2.27, 6.41, 15.98], [6.14, 0.47, 16.22], [5.09, 6.51, 16.38], [3.53, 4.99, 16.59], [1.6, 1.16, 16.62], [8.11, 2.28, 16.79], [0.76, 2.67, 16.9], [5.48, 3.44, 17.19], [-1.42, 6.92, 17.43], [3.01, 0.0, 17.83], [7.55, 0.0, 17.83], [3.12, 6.92, 18.23], [0.95, 3.44, 18.47], [5.29, 2.67, 18.75], [3.58, 2.28, 18.87], [6.14, 1.16, 19.04], [-1.0, 4.99, 19.07], [0.56, 6.51, 19.28], [1.6, 0.47, 19.44], [2.26, 6.43, 19.69], [5.87, 3.8, 19.95], [2.93, 4.88, 20.17], [1.98, 2.89, 20.27], [5.17, 8.27, 20.31], [-2.08, 6.24, 20.51], [-2.18, 8.0, 20.64], [-0.09, 4.16, 20.87], [2.36, 7.51, 21.09], [6.71, 0.81, 21.41], [5.13, 4.97, 21.57], [3.88, 3.36, 22.48], [-1.43, 8.38, 22.21], [-0.73, 3.71, 22.49], [-0.51, 1.93, 22.32], [6.59, 3.84, 22.59], [0.63, 7.41, 22.79], [4.76, 0.75, 23.13], [4.66, 8.01, 23.03], [4.39, 2.33, 23.77], [-1.82, 5.21, 25.24], [3.14, 1.99, 25.09], [0.26, 0.72, 24.06], [4.42, 6.0, 25.17], [-0.09, 7.5, 25.11], [3.36, 7.17, 23.97], [5.57, 2.87, 25.04], [1.33, 4.52, 24.0], [3.48, 8.55, 25.36], [5.33, 6.1, 36.59], [4.82, 7.53, 34.67], [5.33, 6.11, 32.57], [4.83, 7.52, 30.53], [5.35, 6.09, 28.42], [4.84, 7.52, 26.46], [-1.22, 5.38, 36.59], [-1.72, 6.82, 34.67], [-1.22, 5.4, 32.57], [-1.72, 6.81, 30.49], [-1.23, 5.39, 28.37], [-1.7, 6.78, 26.28], [1.3, 4.67, 36.59], [0.8, 6.1, 34.67], [1.3, 4.68, 32.57], [0.79, 6.09, 30.52], [1.26, 4.65, 28.42], [0.74, 6.17, 26.34], [3.82, 3.96, 36.59], [3.31, 5.39, 34.67], [3.82, 3.97, 32.57], [3.31, 5.39, 30.49], [3.82, 3.98, 28.45], [3.16, 5.33, 26.51], [6.33, 3.25, 36.59], [5.83, 4.68, 34.67], [6.34, 3.26, 32.57], [5.84, 4.68, 30.49], [6.37, 3.28, 28.37], [5.68, 4.7, 26.23], [-0.21, 2.54, 36.59], [-0.72, 3.97, 34.67], [-0.21, 2.55, 32.57], [-0.72, 3.97, 30.47], [-0.22, 2.56, 28.43], [-0.72, 4.06, 26.24], [2.31, 1.82, 36.59], [1.8, 3.25, 34.67], [2.31, 1.83, 32.57], [1.8, 3.27, 30.52], [2.3, 1.84, 28.5], [1.89, 3.14, 26.29], [4.82, 1.11, 36.59], [4.32, 2.54, 34.67], [4.83, 1.12, 32.57], [4.33, 2.56, 30.5], [4.83, 1.13, 28.51], [4.34, 2.55, 26.6], [7.34, 0.4, 36.59], [6.84, 1.83, 34.67], [7.34, 0.41, 32.57], [6.85, 1.85, 30.52], [7.36, 0.44, 28.5], [6.83, 1.78, 26.31], [-2.23, 8.23, 36.59], [0.29, 1.12, 34.67], [-2.22, 8.25, 32.57], [0.3, 1.12, 30.54], [-2.22, 8.22, 28.47], [0.32, 1.14, 26.66], [0.29, 7.52, 36.59], [2.81, 0.4, 34.67], [0.29, 7.53, 32.57], [2.8, 0.41, 30.54], [0.24, 7.51, 28.49], [2.82, 0.42, 26.35], [2.81, 6.81, 36.59], [2.31, 8.24, 34.67], [2.81, 6.82, 32.57], [2.3, 8.24, 30.52], [2.81, 6.79, 28.46], [2.17, 8.2, 26.69]], "relaxed_positions_A": [[-0.52, 5.05, 6.61], [6.12, 1.48, 7.15], [4.32, 2.73, 7.13], [-0.66, 3.75, 7.72], [-0.04, 2.12, 7.5], [6.8, 3.19, 8.29], [0.48, 6.66, 8.04], [4.68, 0.61, 8.55], [4.33, 8.47, 8.43], [3.79, 2.17, 8.67], [0.11, 4.72, 9.05], [2.12, 2.22, 9.09], [0.38, 0.94, 9.21], [5.02, 5.79, 9.15], [2.29, 6.31, 9.22], [3.89, 7.07, 9.42], [-0.6, 7.51, 9.71], [4.42, 2.9, 10.15], [6.0, 4.37, 10.38], [1.68, 4.27, 10.53], [0.12, 2.57, 10.79], [3.91, 7.71, 11.07], [-0.72, 6.91, 11.37], [6.67, 6.49, 11.6], [0.23, 5.47, 11.69], [5.07, 0.73, 11.66], [6.62, 2.24, 11.86], [4.58, 4.81, 12.06], [-0.76, 2.14, 12.28], [-0.09, 8.08, 12.52], [-0.09, 0.56, 12.68], [5.04, 7.13, 12.89], [2.07, 4.04, 12.92], [3.97, 2.0, 13.09], [3.78, 3.74, 13.2], [2.93, 8.45, 13.49], [-0.56, 3.11, 13.73], [0.51, 4.98, 14.13], [2.02, 0.7, 14.13], [-2.07, 7.38, 14.53], [4.44, 4.18, 14.77], [2.27, 8.01, 15.05], [2.46, 6.27, 15.17], [0.56, 8.31, 15.34], [6.55, 2.85, 15.37], [-1.61, 4.83, 15.58], [1.42, 3.81, 15.74], [-2.27, 6.41, 15.98], [6.14, 0.47, 16.22], [5.09, 6.51, 16.38], [3.53, 4.99, 16.59], [1.6, 1.16, 16.62], [8.11, 2.28, 16.79], [0.76, 2.67, 16.9], [5.48, 3.44, 17.19], [-1.42, 6.92, 17.43], [3.01, 0.0, 17.83], [7.55, 0.0, 17.83], [3.12, 6.92, 18.23], [0.95, 3.44, 18.47], [5.29, 2.67, 18.75], [3.58, 2.28, 18.87], [6.14, 1.16, 19.04], [-1.0, 4.99, 19.07], [0.56, 6.51, 19.28], [1.6, 0.47, 19.44], [2.26, 6.42, 19.7], [5.87, 3.78, 19.97], [2.97, 4.86, 20.11], [1.99, 2.89, 20.28], [5.16, 8.2, 20.3], [-2.1, 6.23, 20.46], [-2.17, 7.99, 20.64], [-0.02, 4.33, 20.89], [2.31, 7.47, 21.1], [6.81, 0.78, 21.49], [5.15, 4.98, 21.58], [3.74, 3.52, 22.57], [-1.32, 8.38, 22.11], [-0.72, 3.62, 22.37], [-0.43, 1.92, 22.02], [6.62, 3.85, 22.61], [0.61, 7.46, 22.74], [4.59, 0.86, 23.05], [4.62, 7.9, 23.04], [4.14, 2.36, 23.79], [-2.09, 5.31, 25.4], [2.87, 1.98, 25.09], [0.26, 0.47, 24.43], [4.19, 6.02, 25.25], [0.47, 7.73, 25.25], [3.27, 7.17, 23.97], [5.29, 2.89, 25.11], [1.03, 4.53, 24.17], [3.25, 8.56, 25.34], [5.01, 6.06, 36.66], [4.51, 7.49, 34.74], [5.01, 6.07, 32.64], [4.49, 7.47, 30.64], [4.98, 6.04, 28.56], [4.49, 7.51, 26.58], [-1.54, 5.34, 36.66], [-2.04, 6.77, 34.74], [-1.53, 5.36, 32.64], [-2.04, 6.77, 30.59], [-1.55, 5.36, 28.51], [-2.14, 6.82, 26.46], [0.98, 4.63, 36.66], [0.48, 6.06, 34.74], [0.99, 4.64, 32.64], [0.47, 6.05, 30.6], [0.98, 4.65, 28.5], [0.47, 6.17, 26.41], [3.5, 3.92, 36.66], [3.0, 5.35, 34.74], [3.5, 3.93, 32.64], [2.99, 5.34, 30.58], [3.49, 3.94, 28.58], [2.85, 5.3, 26.51], [6.02, 3.21, 36.66], [5.52, 4.64, 34.74], [6.02, 3.22, 32.64], [5.52, 4.65, 30.59], [6.0, 3.24, 28.51], [5.37, 4.64, 26.35], [-0.53, 2.49, 36.66], [-1.03, 3.93, 34.74], [-0.53, 2.51, 32.64], [-1.02, 3.95, 30.57], [-0.55, 2.62, 28.61], [-1.06, 4.07, 26.41], [1.99, 1.78, 36.66], [1.49, 3.21, 34.74], [1.99, 1.79, 32.64], [1.5, 3.24, 30.61], [2.02, 1.8, 28.58], [1.56, 3.07, 26.36], [4.51, 1.07, 36.66], [4.01, 2.5, 34.74], [4.51, 1.08, 32.64], [4.01, 2.52, 30.6], [4.5, 1.08, 28.62], [4.0, 2.52, 26.62], [7.03, 0.36, 36.66], [6.52, 1.79, 34.74], [7.03, 0.37, 32.64], [6.52, 1.82, 30.62], [6.99, 0.39, 28.62], [6.46, 1.71, 26.42], [-2.54, 8.19, 36.66], [-0.02, 1.08, 34.74], [-2.54, 8.2, 32.64], [-0.01, 1.1, 30.64], [-2.54, 8.16, 28.62], [-0.06, 1.22, 26.93], [-0.02, 7.48, 36.66], [2.5, 0.36, 34.74], [-0.02, 7.49, 32.64], [2.49, 0.36, 30.62], [-0.06, 7.5, 28.58], [2.56, 0.39, 26.44], [2.49, 6.77, 36.66], [1.99, 8.2, 34.74], [2.5, 6.78, 32.64], [1.97, 8.2, 30.62], [2.45, 6.74, 28.61], [1.91, 8.12, 26.63]], "largest_force_eV_per_A": 0.071}, "notes_on_the_results": {"warnings": ["Bi₄Ge₃O₁₂'s bare levels, and so the dipole, are those of its partly filled plane, and may be far from a real surface's. So may the line-up, where the crystals hardly bond.", "The joined cell has rearranged, moving an atom of O in Bi₄Ge₃O₁₂ by 2.9 Å, and another search could end elsewhere.", "The crystals have begun to react or mix, and the values include that. These atoms have lost at least half of their shortest bonds to their own crystal, and are bonded to the other: 2 O of Bi₄Ge₃O₁₂ (from Ge to V) and 1 Bi of Bi₄Ge₃O₁₂ (from O to V).", "The comparison with measurements had no search of the whole zone, and took every spin–orbit shift from r²SCAN, so it doesn't test how the edges of Bi₄Ge₃O₁₂ are found here."]}, "run_times": ["structure search with the learned potential PET-MAD and D3 (167 atoms): 795 s on 16 vCPUs (AMD EPYC).", "r²SCAN+rVV10 potentials and edges of a bulk crystal in our DFT code (38 atoms): 28 s on 16 vCPUs (AMD EPYC).", "HSE06 band edges of a bulk crystal in our DFT code (38 atoms): 45 s on 60 vCPUs (AMD EPYC).", "r²SCAN+rVV10 relaxation of a slab in our DFT code, 6 runs (72 to 167 atoms): 78 to 2,141 s each on 16 vCPUs (AMD EPYC, Intel Xeon).", "r²SCAN+rVV10 single point of a slab in our DFT code, 2 runs (167 atoms): 279 to 564 s each on 60 vCPUs (AMD EPYC, Intel Xeon).", "r²SCAN+rVV10 single point of a slab in our DFT code, 3 runs (72 to 95 atoms): 29 to 134 s each on 16 vCPUs (AMD EPYC, Intel Xeon).", "HSE06 band edges of Bi₄Ge₃O₁₂, at listed points and over the zone, in our DFT code (38 atoms): 43 s on 16 vCPUs (AMD EPYC).", "HSE06 band edges of Bi₄Ge₃O₁₂ over the zone, without and with spin–orbit coupling, each started from r²SCAN, in our DFT code (38 atoms): 4,048 s on 16 vCPUs (Intel Xeon)."]}